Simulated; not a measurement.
{"property": "local vibrational modes of a defect", "host": "monoclinic ZrO₂", "formula": "ZrO2", "defect": "a vacancy of O paired with an interstitial H", "symbol": "v_O–H_i", "charge": "+1", "space_group_of_the_host": "P2_1/c", "series": ["Local modes of an interstitial H paired with another defect, in monoclinic ZrO₂", "Local modes of v_O–H_i in monoclinic ZrO₂, by charge", "Local modes of v_O–H_i(+1) across hosts"], "method": "Every value is calculated by DFT, and not measured, in the plane-wave PAW program VASP 6.6.1, and is in the meta-GGA r²SCAN unless it's under another method's name. The cell has 72 sites, on the lattice of r²SCAN in our DFT code, with one mean-value k-point, a cutoff of 500 eV and the PAW files H_GW, O_GW_new and Zr_sv_GW. Its charge has a uniform background, and its forces no correction for that. Each run began with a rough one in PBEsol, from neutral atoms, whose mismatch in charge can set off a BRMIX warning there. The form and spin that it starts from were the lowest at this charge in HSE06, in a search of many sites, shapes and spins in our DFT code, on an earlier build, in which this charge is stable for some Fermi levels. That leaves out states whose carrier spreads into the host's bands. Such a search misses a lower form in about 4% of cases. r²SCAN relaxed that start, and moved the light atom (H#1) by ±0.02 Å along three axes. The other force constants began as the perfect supercell's in r²SCAN, with guessed springs for new bonds. Those that a local mode needs were then calculated, by further moves along it, until at least 95% of it lay along calculated moves. That analysis is by our own code. To compare methods, the screened hybrid HSE06 and the GGAs PBEsol and RPBE were each set to relax the defect in that cell, and to move it there along the highest of those modes, up to three (only the highest of a degenerate set), allowing for a small change in their shape. All keep that one lattice. Each method's own would change its values. There is no dispersion term, spin–orbit coupling, temperature or zero-point expansion of the lattice.", "lab_check": "For modes of H, r²SCAN passed a check against 43 measured lines, mostly stretches, in Si, Ge, III–V and II–VI compounds and oxides. Taking the anharmonic fundamental where one is given, it was 3.3% off on average and 12% at worst, and its changes between defects in one host were 15% off, with the right sign in all 61 that were over 3%. Ten of those stretches have only a harmonic value, which was 5% too high on average. With the same anharmonic shifts, HSE06 was about 4% off (mostly too high), PBEsol 6% (mostly too low) and RPBE 3%. Over both H and heavier atoms, 45 isotope shifts were 4.6% off. Most of the measured lines were read in abstracts, reviews and tables, and no mode in a gap of the host's bands was among them.", "known_error": "In 95 defects in oxides, nitrides and other crystals with wide gaps, a cell of about twice this size changed local modes by 0.5% on average and 2.6% at most, but for one that relaxed otherwise. A 2×2×2 k-mesh changed those of about 120 defects by 0.2% on average and 3% at most. Harder PAW files at 950 eV changed 115 defects' modes by 0.5% on average and 7% at most. Moving every atom changed three defects' by at most 0.2%. A mode near a band's edge can count as local in one cell and not in another, and one can be missed if it's weakly localised, above all in a gap, or if it lies mostly on a displaced neighbour. Under 1,000 cm⁻¹ HSE06's values, which come from its forces, are now and then rough. ", "definitions": "A local mode here lies outside the perfect crystal's phonon bands (over 1% above their top, or in a gap and 2.5% clear of them), and has at least 30% of its kinetic energy on the light atoms and their neighbours. The defect's other atoms may have modes of their own, which are given apart, and only where they were calculated and lie over 2% above the bands. The point group is that of the atoms within about 3 Å of the defect, to 0.05 Å. Modes that it makes degenerate are given as one, at their mean, since the cell's shape and its k-points can split them, and can lower the point group too. Wavenumbers are harmonic unless they're called anharmonic, and are for each element's commonest isotope. Whether a mode shows in infrared absorption or Raman scattering isn't calculated. A light atom's force constants and own wavenumbers are with every other atom held, along its three principal axes, and aren't lines of a spectrum. Its quartiles are those of the wavenumbers among which its kinetic energy along that axis is shared once all atoms move. Inside the host's bands these are rough, since they rest mostly on the perfect crystal's force constants, and are no sharp lines. A small v is a vacancy.", "notes": ["In the search the H simply filled the vacancy's site, so this is substitutional H."], "structure_in_r²SCAN": {"shape": "One H lies on a 3-fold site of O, with 3 Zr at 2.13 to 2.20 Å and 2 O at 2.45 to 2.48 Å.", "point_group": "C1", "atoms_Å": {"H#1": "0.000 0.000 0.000", "Zr#2": "1.770 -1.130 0.328", "Zr#3": "-1.281 1.589 0.775", "Zr#4": "-0.816 -0.687 -1.930", "O#5": "-2.247 0.483 -0.851", "O#6": "0.922 -1.712 -1.545"}, "largest_force_left_eV/Å": 0.005}, "electrons_in_r²SCAN": {"net_spin_μB": 0, "least_gap_within_one_spin_at_the_k_point_eV": 4.38, "energies_of_other_net_spins_above_it_unrelaxed_eV": {"2 μB": 4.39}}, "top_of_the_host's_phonon_bands_in_r²SCAN": "806 cm⁻¹, from the force constants of a perfect cell of 144 sites. Those lack the long-range field of the longest longitudinal optical waves, which may lie higher, or in a gap. Without that field a gap among the optical bands can also close, and a mode in it then isn't listed.", "local_modes": [{"r²SCAN_wavenumber_cm⁻¹": 1319, "degeneracy": 1, "lies": "64% above the host's phonon bands", "shares_of_its_kinetic_energy": {"H#1": 0.98}, "moves_for_a_longest_of_1": {"H#1": "-0.80 0.61 0.01"}, "changes_of_bonds_with_those_moves": {"H#1–Zr#2": 0.99, "H#1–Zr#3": -0.91, "H#1–O#5": -0.86, "H#1–O#6": 0.73}, "isotopes_in_r²SCAN": [{"change": "D in place of H at H#1", "wavenumber_cm⁻¹": 947, "shift_cm⁻¹": -371.9, "ratio_of_H's_to_D's": 1.393}], "by_method_cm⁻¹": {"r²SCAN": 1319, "HSE06": 1318, "PBEsol": 1281, "RPBE": 1319}, "methods'_range_as_%_of_their_mean": 2.9}, {"r²SCAN_wavenumber_cm⁻¹": 1085, "degeneracy": 1, "lies": "35% above the host's phonon bands", "shares_of_its_kinetic_energy": {"H#1": 0.95}, "moves_for_a_longest_of_1": {"H#1": "0.28 0.35 0.89"}, "changes_of_bonds_with_those_moves": {"H#1–Zr#2": -0.19, "H#1–Zr#3": -0.41, "H#1–Zr#4": 1.0, "H#1–O#5": 0.51, "H#1–O#6": 0.72}, "isotopes_in_r²SCAN": [{"change": "D in place of H at H#1", "no_value": "It then mixes with other modes, or no longer counts as local."}], "by_method_cm⁻¹": {"r²SCAN": 1085, "HSE06": 1096, "PBEsol": 1055, "RPBE": 1077}, "methods'_range_as_%_of_their_mean": 3.7}], "light_atoms_in_r²SCAN": [{"atom": "H#1", "neighbours_Å": {"Zr#2": 2.125, "Zr#3": 2.183, "Zr#4": 2.205, "O#5": 2.45, "O#6": 2.483}, "principal_axes": [{"axis": "-0.80 0.60 0.01", "force_constant_eV/Å²": 6.32, "own_wavenumber_cm⁻¹": 1306, "quartiles_cm⁻¹": [1320, 1320, 1320]}, {"axis": "0.28 0.36 0.89", "force_constant_eV/Å²": 4.22, "own_wavenumber_cm⁻¹": 1067, "quartiles_cm⁻¹": [1090, 1090, 1090]}, {"axis": "0.54 0.71 -0.45", "force_constant_eV/Å²": 1.95, "own_wavenumber_cm⁻¹": 725, "quartiles_cm⁻¹": [730, 750, 750]}], "harmonic_zero_point_energy_saved_by_D_meV": 56}], "bonds_by_method_Å": {"mean from H#1 to Zr#2, Zr#3 and Zr#4": {"r²SCAN": 2.171, "HSE06": 2.175, "PBEsol": 2.175, "RPBE": 2.163}}, "host_crystal": {"primitive_cell_Å": ["5.1534 0.0000 -0.0098", "0.0000 5.2249 0.0000", "-0.8617 0.0000 5.2606"], "supercell_matrices": {"72 sites": [[-1, 1, 1], [-1, -1, 1], [1, 0, 2]]}}, "run_times": ["r²SCAN relaxation, force constants and local modes, in VASP, in the small cell (72 atoms): 1,051 s on 16 vCPUs (Intel Xeon).", "HSE06 relaxation and displacements, in VASP, in the small cell (72 atoms): 2,320 s on 32 vCPUs (AMD EPYC).", "PBEsol relaxation and displacements, in VASP, in the small cell (72 atoms): 307 s on 16 vCPUs (AMD EPYC).", "RPBE relaxation and displacements, in VASP, in the small cell (72 atoms): 374 s on 16 vCPUs (AMD EPYC).", "r²SCAN single point at another spin, in VASP, in the small cell (72 atoms): 214 s on 16 vCPUs (AMD EPYC)."]}